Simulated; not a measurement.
{"series": "Adsorption of NH3 on bare oxides", "what_changes": "the oxide", "about": "These values are gathered from the members' own records, and the series may have further members that aren't given here. A pair of members is compared in the methods that have both. The methods disagree on it if two put it in opposite orders, each by more than any stated margin, and it's otherwise too close to tell if one is within that margin. Signs are counted likewise. A percentage is null where the mean size is within the margin. Agreement between methods doesn't show that they're right.", "quantities": [{"quantity": "adsorption energy, in eV", "methods_and_checks": ["Plane-wave PAW DFT, with one adsorbate in a periodic slab's cell. A learned potential proposed the poses, r²SCAN+rVV10 relaxed the best, and the other functionals took its lowest structure, which they relaxed again on metals and left as it was elsewhere, so another form may be lower in them. Each value is for the lowest structure found in which the adsorbate stays whole, counted from the clean slab and the free adsorbate, and is negative for binding. A member that reacted in every start, or in effect in its lowest structure, is missing. Reactions weren't searched for and no barrier was calculated, so a member with no remark on a lower product may be only metastable too. Members can also differ in their cell, as each one's coverage shows, and unlike surfaces in their slab's thickness and in how fully they're ended."], "members": [{"member": "bare MgO(100)", "note": "0.7 per nm²; N bonded to the surface's Mg at 2.23 Å", "r²SCAN+rVV10": -0.67, "rev-vdW-DF2": -0.57, "RPBE-D3": -0.62, "HSE06-D3": -0.68, "ωB97M-V": -0.65}, {"member": "bare α-Al₂O₃(0001)", "note": "0.7 per nm²; N bonded to the surface's Al at 1.97 Å", "r²SCAN+rVV10": -1.83, "rev-vdW-DF2": -1.68, "RPBE-D3": -1.58, "HSE06-D3": -1.84, "ωB97M-V": -1.78}, {"member": "bare α-quartz SiO₂(0001), closed by siloxane bridges", "note": "0.7 per nm²; no bond to the surface; its class is unchecked against measurements", "r²SCAN+rVV10": -0.2, "rev-vdW-DF2": -0.17, "RPBE-D3": -0.16, "HSE06-D3": -0.19, "ωB97M-V": -0.21}, {"member": "bare anatase TiO₂(101)", "note": "0.9 per nm²; N bonded to the surface's Ti at 2.27 Å", "r²SCAN+rVV10": -1.3, "rev-vdW-DF2": -1.16, "RPBE-D3": -1.13, "HSE06-D3": -1.27, "ωB97M-V": -1.28}, {"member": "bare NiO(100)", "note": "0.7 per nm²; N bonded to the surface's Ni at 2.05 Å; its class is unchecked against measurements", "r²SCAN+rVV10": -1.04, "rev-vdW-DF2": -0.99, "RPBE-D3": -0.91, "HSE06-D3": -0.9}, {"member": "bare Cu₂O(111)", "note": "0.8 per nm²; N bonded to the surface's Cu at 1.91 Å; counted from another form of the clean slab, 0.11 eV below its first in r²SCAN+rVV10", "r²SCAN+rVV10": -1.61, "rev-vdW-DF2": -1.51, "RPBE-D3": -1.57, "HSE06-D3": -1.69, "ωB97M-V": -1.79}, {"member": "bare wurtzite ZnO(10-10)", "note": "0.7 per nm²; N bonded to the surface's Zn at 2.04 Å, hydrogen-bonded", "r²SCAN+rVV10": -1.46, "rev-vdW-DF2": -1.35, "RPBE-D3": -1.39, "HSE06-D3": -1.4, "ωB97M-V": -1.41}, {"member": "bare β-Ga₂O₃(010)", "note": "0.7 per nm²; N bonded to the surface's Ga at 2.00 Å, hydrogen-bonded; counted from a metastable form of the clean slab", "r²SCAN+rVV10": -2.01, "rev-vdW-DF2": -1.82, "RPBE-D3": -1.67, "HSE06-D3": -1.96, "ωB97M-V": -1.96}, {"member": "bare bixbyite Y₂O₃(111)", "note": "0.5 per nm²; N bonded to the surface's Y at 2.56 Å, hydrogen-bonded", "r²SCAN+rVV10": -0.99, "rev-vdW-DF2": -0.91, "RPBE-D3": -0.84, "HSE06-D3": -0.99, "ωB97M-V": -1.0}, {"member": "bare monoclinic ZrO₂(-111)", "note": "0.8 per nm²; N bonded to the surface's Zr at 2.38 Å, hydrogen-bonded", "r²SCAN+rVV10": -1.32, "rev-vdW-DF2": -1.21, "RPBE-D3": -1.13, "HSE06-D3": -1.3, "ωB97M-V": -1.34}, {"member": "bare α-MoO₃(010)", "note": "0.8 per nm²; no bond to the surface", "r²SCAN+rVV10": -0.38, "rev-vdW-DF2": -0.28, "RPBE-D3": -0.28, "HSE06-D3": -0.31, "ωB97M-V": -0.37}, {"member": "bare bixbyite In₂O₃(111)", "note": "0.6 per nm²; N bonded to the surface's In at 2.33 Å", "r²SCAN+rVV10": -1.1, "rev-vdW-DF2": -0.95, "RPBE-D3": -0.85, "HSE06-D3": -1.05, "ωB97M-V": -1.07}, {"member": "bare rutile SnO₂(110)", "note": "0.8 per nm²; N bonded to the surface's Sn at 2.22 Å, hydrogen-bonded", "r²SCAN+rVV10": -1.98, "rev-vdW-DF2": -1.74, "RPBE-D3": -1.58, "HSE06-D3": -1.96, "ωB97M-V": -2.01}, {"member": "bare hexagonal La₂O₃(0001)", "note": "0.8 per nm²; N bonded to the surface's La at 2.71 Å", "r²SCAN+rVV10": -0.68, "rev-vdW-DF2": -0.62, "RPBE-D3": -0.56, "HSE06-D3": -0.7, "ωB97M-V": -0.69}, {"member": "bare monoclinic HfO₂(-111)", "note": "0.8 per nm²; N bonded to the surface's Hf at 2.35 Å, hydrogen-bonded", "r²SCAN+rVV10": -1.43, "rev-vdW-DF2": -1.29, "RPBE-D3": -1.21, "HSE06-D3": -1.39, "ωB97M-V": -1.44}, {"member": "bare monoclinic WO₃(001)", "note": "0.9 per nm²; N bonded to the surface's W at 2.33 Å, hydrogen-bonded", "r²SCAN+rVV10": -1.58, "rev-vdW-DF2": -1.42, "RPBE-D3": -1.2, "HSE06-D3": -1.4, "ωB97M-V": -1.53}], "agreement": {"margin": 0.05, "all methods": {"on_each_member's_sign": {"agree": 16, "disagree": 0}, "on_each_pair's_order": {"agree": 107, "disagree": 3, "too_close_to_tell": 10}}, "rev-vdW-DF2 against r²SCAN+rVV10": {"on_each_member's_sign": {"agree": 16, "disagree": 0}, "on_each_pair's_order": {"agree": 112, "disagree": 0, "too_close_to_tell": 8}, "mean_difference": 0.119, "mean_absolute_difference_as_percent_of_the_mean_size": 9.8, "mean_absolute_difference_in_changes_between_members_as_percent_of_their_mean_size": 9.7}, "RPBE-D3 against r²SCAN+rVV10": {"on_each_member's_sign": {"agree": 16, "disagree": 0}, "on_each_pair's_order": {"agree": 107, "disagree": 2, "too_close_to_tell": 11}, "mean_difference": 0.181, "mean_absolute_difference_as_percent_of_the_mean_size": 14.8, "mean_absolute_difference_in_changes_between_members_as_percent_of_their_mean_size": 21.5}, "HSE06-D3 against r²SCAN+rVV10": {"on_each_member's_sign": {"agree": 16, "disagree": 0}, "on_each_pair's_order": {"agree": 112, "disagree": 0, "too_close_to_tell": 8}, "mean_difference": 0.0344, "mean_absolute_difference_as_percent_of_the_mean_size": 4.0, "mean_absolute_difference_in_changes_between_members_as_percent_of_their_mean_size": 10.6}, "ωB97M-V against r²SCAN+rVV10": {"on_each_member's_sign": {"agree": 15, "disagree": 0}, "on_each_pair's_order": {"agree": 99, "disagree": 0, "too_close_to_tell": 6}, "mean_difference": 0.000667, "mean_absolute_difference_as_percent_of_the_mean_size": 3.0, "mean_absolute_difference_in_changes_between_members_as_percent_of_their_mean_size": 8.4}}}]}